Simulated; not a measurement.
{"film": "amorphous In–Ga–Zn oxide (In:Ga:Zn = 2:3:1)", "defect": "one F in place of an O", "series": "F atoms in place of O in amorphous In–Ga–Zn oxide (In:Ga:Zn = 2:3:1), from site to site", "method": "Plane-wave PAW DFT in our DFT code, at the one k-point (¼, ¼, ¼) and at the film's own fixed lattice. r²SCAN found the structures, with the middle of a smooth cutoff at 330 eV in the searches and then at 540 eV. HSE06, DD-PBE0 and HISS are single points at those structures, at 510 eV. DD-PBE0 has 1/ε∞ = 0.282 of exact exchange, by the film's calculated ε∞, and HISS is a double range-separated hybrid. An even number of electrons was relaxed without spin, and then tested for a lower magnetic state in r²SCAN, but not in the hybrids. \"HSE06, relaxed\" is no single point, but has each structure converged again in HSE06. At each charge DFT relaxed starting structures about the site. Where a first round of those gave a form of the wanted sort, with an even number of electrons, a learned potential proposed more. The lowest form of that sort was taken, which needn't be the lowest in the cell. Where hops were searched, it then settled, step by step, into any lower minimum that it reaches with its charge kept, either over less than 0.2 eV or, if that minimum is no hop away, by a way no higher than its lowest hop. The film wasn't annealed about it. At +1 it's the ion F⁻ at the chosen O's site, or within 2.5 Å of it. At −1, r²SCAN searched for a form that traps two further electrons on metals, of which one lies within 4.2 Å of that site or of the ion. Where there is none, or the level (+1/−1) lies over the conduction edge, it's a shallow donor as far as this search shows, and any such trap is at most metastable. Its starts had the ion at or beside its site, so that form and level are for an ion that has had no time to diffuse away. Parting into a neutral vacancy and a distant ion is often lower, and is estimated apart, where both were calculated. That adds the vacancy's formation energy to that of the added ion that is its cell's lowest in r²SCAN, with no interaction or barrier. Charge 0 wasn't searched, since all three traps of one electron that we tested gave it to the band in a larger cell. A hop moves the defect by over 1.5 Å, or changes which anions are bonded to each other. It keeps its charge all the way, and in r²SCAN has a barrier back of at least 0.15 eV. Ways on which the charge leaves for a band weren't aimed at, and don't count. A move of under 2.5 Å counts only if the ion both loses a metal and gains one. Changing places with an O was hardly searched. A hop may only cross the void that it's in, and leaving that can take several times as much, so the lowest doesn't show how mobile it is. Its hops were aimed at places between the film's atoms. Most leave its own site vacant, though an O may move in. Those by way of a second vacancy, which may be far lower, weren't searched. A hop's barrier is r²SCAN's highest saddle over the start, with no zero-point energy or correction for images. Where it has several, those within 0.1 eV of that one were tested too, and some lower ones, as where its prefactor is large. Its rate adds the waiting time over any of them that lengthens the wait by a quarter or more in some method. An untested one may still be the slowest. A rate is along that one way, and counts no time in any minimum but the start. A hop's end may fall further. A single hop may be undone, so these aren't the activation energies of diffusion. Climbing-image nudged elastic bands (NEBs) ran towards the likeliest neighbouring minima. A saddle was sought at each hump, and any that converged was relaxed down both sides, until saddles, or NEBs with no hump, joined the two ends, or a few rounds had run. The lowest hops found are given, with each sort of end in turn. Rates are from harmonic transition-state theory with quantum modes and no thermal expansion, times Skodje and Truhlar's tunnelling factor for a parabolic barrier. A prefactor is one saddle's rate divided by exp(−barrier/kT), so it includes the zero-point energy, which the barrier leaves out. Every method's rate has r²SCAN's prefactor, in which any other mode within 15 cm⁻¹ of zero counts as 15. The modes are the whole cell's, at the lower cutoff. Structures and charges are r²SCAN's. A way that was still unjoined after a few rounds of NEBs was dropped, unless those put it under every joined hop, in which case more were run. In, Ga and Zn count as bonded to O, F or N within 2.65, 2.35 and 2.5 Å, and to Cl within 0.35 more. Two anions are bonded within 2.1 Å, or 2.3 with Cl. A metal's count of O leaves out an added O₂. Its bond to O is broken or made if it passes that length by 0.15 Å on both sides.", "film's_making": "The film is modelled by 8 cubic, periodic and stoichiometric cells of 174 atoms, with no surface and no hydrogen of their own. A learned potential cooled each from a melt, at 10 K/ps from 1,900 to 700 K, at no pressure. r²SCAN relaxed the cells to zero pressure, though a cube keeps a shear stress of about 1 GPa, and aged them: it put a vacancy (neutral, and +2) or a proton at each O, or a hydride beside each metal atom, relaxed, undid that and relaxed again, and kept any form that was over 0.04 eV lower with no O–O or metal–metal bond. A wider search can still find lower ones. A sputtered or ALD film isn't made so, and its structure may differ.", "known_errors": "At 14 sites of seven such defects in two compositions, r²SCAN's search was repeated with about twice the starts and paths. Two, of F and Cl in an O's place, found lower starts and hadn't ended. Of the others' 14 lowest barriers, eight stayed within 0.05 eV, and six fell, by 3 to 23%, so a lower hop is often missed. Converged again in cells four times as large, in r²SCAN at the lower cutoff, 13 barriers moved by 0.06 eV (root mean square; 4% of their mean), and one of them by about 20%. Another, which moves 26 atoms, didn't converge there. At the same structures, 94 r²SCAN barriers, none of them O₂'s, differed in VASP by 0.05 eV (root mean square; 4% of their mean), and the oxide ion's by 9%. Against the RPA at the same structures, 131 barriers of F, Cl, N₂ and the oxide ion differed by 8% in r²SCAN, 4% in HSE06, 5% in DD-PBE0 and 14% in HISS (root mean squares, over their mean of 1.3 eV). These defects' prefactors weren't tested, and nor was the harmonic approximation.", "lab_check": "We know of no measured barrier or rate that is surely this defect's, so these values are unchecked.", "cell": {"atoms": "In24 Ga36 Zn12 O102", "side_Å": 12.98, "film's_density_g/cm³": 5.81}, "site": "cell 2, site 93 (InGa2), an O that was chosen at random, apart from its cell's others", "charges": [{"charge": "+1", "start": {"it_is": "a fluoride ion", "its_anions": [{"atom": "F", "its_metals_(and_how_many_O_each_has)": "Ga at 1.92 Å (4 O), In at 2.13 Å (5 O)", "Bader_charge_e": -0.79}]}, "search": "18 relaxations at neighbouring places, 12 NEBs and 13 saddles, some of which may be the same", "hops": [{"hop": "F moves to another place", "its_move_Å": 2.19, "its_metals": {"kept": "none", "lost": "InGa", "gained": "InGa2"}, "from_its_site_at_the_start_and_the_end_Å": [0.5, 2.1], "an_O_ends_within_1_Å_of_where_it_was": false, "saddles_on_the_way": 2, "film's_change": {"furthest_move": "F by 2.19 Å", "move_over_0.5_Å": "1 F, 10 O, 1 Zn and 1 Ga", "bonds_broken": "3 In–O and 3 Ga–O", "bonds_made": "2 In–O, 2 Ga–O and 1 Zn–O"}, "saddle": {"its_unstable_mode_moves_most": "F", "its_anions": [{"atom": "F", "its_metals_(and_how_many_O_each_has)": "Ga at 1.98 Å (4 O)", "Bader_charge_e": -0.82}], "atoms_within_3.5_Å_of_the_moving_F_xyz": "F 0.00 0.00 0.00; Ga -1.50 -0.88 -0.94; O -1.41 0.90 -1.73; Ga 2.47 -0.94 -0.29; O 2.44 0.30 1.16; In 0.71 1.52 -2.16; In -1.38 2.36 -0.24; O -1.02 -2.57 -0.35; O 0.25 -1.05 2.62; O 0.77 2.85 -0.52; O 2.44 0.37 -1.75; O -2.94 -0.80 0.24; Zn 2.29 2.07 0.60; O 1.83 -2.49 0.65; Ga -1.10 0.13 3.04; O 1.73 -2.18 -1.82; Ga 1.82 0.06 2.90; Ga 0.61 -3.38 -0.59", "imaginary_wavenumber_cm⁻¹": 129}, "end": {"it_is": "a fluoride ion", "its_anions": [{"atom": "F", "its_metals_(and_how_many_O_each_has)": "Ga at 2.03 Å (4 O), Ga at 2.11 Å (5 O), In at 2.39 Å (6 O)", "Bader_charge_e": -0.81}]}, "end_over_the_start_eV": {"r²SCAN": 1.11, "HSE06": 1.14, "DD-PBE0": 1.17, "HISS": 1.35, "HSE06, relaxed": 1.15}, "barrier_eV": {"r²SCAN": 1.3, "HSE06": 1.3, "DD-PBE0": 1.33, "HISS": 1.5, "HSE06, relaxed": 1.31}, "barrier's_range_across_methods": {"eV": 0.2, "percent_of_their_mean": 15}, "zero-point_change_eV": -0.04, "rates": {"100 °C": {"prefactor_THz": 17.0, "log10_of_the_rate_per_second": {"r²SCAN": -4.3, "HSE06": -4.4, "DD-PBE0": -4.8, "HISS": -7.0, "HSE06, relaxed": -4.4}, "range_in_decades": 2.7}, "250 °C": {"prefactor_THz": 15.0, "log10_of_the_rate_per_second": {"r²SCAN": 0.7, "HSE06": 0.6, "DD-PBE0": 0.3, "HISS": -1.2, "HSE06, relaxed": 0.6}, "range_in_decades": 1.9}, "400 °C": {"prefactor_THz": 15.0, "log10_of_the_rate_per_second": {"r²SCAN": 3.4, "HSE06": 3.4, "DD-PBE0": 3.2, "HISS": 2.0, "HSE06, relaxed": 3.4}, "range_in_decades": 1.5}}, "notes": ["Much of the cell rearranges on the way, so its barrier and prefactor may depend strongly on the cell's size."]}], "barriers_of_the_other_hops_that_were_found,_in_r²SCAN_at_the_lower_cutoff_eV": [2.32, 2.33, 3.06, 3.07]}], "note_on_the_runs": "A run of rough relaxations has up to four, with the time of all and the steps of the longest.", "run_times": ["rough r²SCAN relaxations of a search, in our DFT code, 5 runs (174 atoms): 1,078 to 2,183 s each on 4 vCPUs (Intel Xeon).", "rough r²SCAN bands, with their saddles and descents, in our DFT code, 12 runs (174 atoms): 286 to 3,108 s each on 4 vCPUs (AMD EPYC, Intel Xeon).", "r²SCAN saddle search and single point, in our DFT code (174 atoms): 515 s on 8 vCPUs (Intel Xeon).", "single points in HSE06, DD-PBE0, HISS, with the search for lower states, in our DFT code, 2 runs (174 atoms): 40 to 65 s each on one H100.", "HSE06 saddle search and single point, in our DFT code (174 atoms): 30 s on one H100.", "r²SCAN relaxation and single point, in our DFT code (174 atoms): 511 s on 8 vCPUs (Intel Xeon).", "HSE06 relaxation and single point, in our DFT code (174 atoms): 23 s on one H100.", "the whole cell's rough r²SCAN force constants, by finite differences, in our DFT code, 2 runs (174 atoms): 222 to 246 s each on one H100."]}